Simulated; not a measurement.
{"material": "Pm-3m Ti₃InN(110) on P2₁/c La₂SiO₅(010)", "family": "metals on semiconductors and insulators", "design": {"substrate": "La2SiO5", "film": "Ti3InN", "fit": 1}, "method": "One abrupt interface between two stoichiometric slabs in vacuum, at 0 K, with the film strained to the substrate. Indices are on the axes of each space group's standard setting. Each crystal was relaxed beforehand in r²SCAN+rVV10 in VASP. The learned potential PET-MAD ranked its faces and endings, and with D3 chose the arrangement, and but for magnetic metals and some other magnets set the film's thinning and inner displacements and each slab's far face, which DFT holds as they are. r²SCAN+rVV10 in our DFT code (PAW, 480 eV, dipole correction) relaxed up to 6 Å on each side of the interface, and the same atoms of each slab alone, for up to three pairs of endings. The values are those of the pair with the highest work of separation less the cost of its two cuts, which is the potential's less what the bare slabs gain in DFT. Band edges are those of the unstrained bulk crystals in HSE06, plus any spin–orbit shift from r²SCAN in VASP, lined up by the atoms' potentials in each slab's middle, and followed to the interface along any field there.", "check_against_measurements": {"summary": "The barriers were compared with published measurements on 249 pairs, whatever face was measured and with a pair's two barriers related by its measured gap, and were 0.45 eV off for electrons and 0.53 for holes (root mean square), with the largest misses on wide gaps. Their differences between two substrates under one metal beat predicting none, though for electrons only narrowly without the gaps of over 5 eV, but those between two metals on one substrate didn't: they were 0.44 eV off against 0.38, though 70% of those measured at 0.2 eV or more had the right sign. The works were compared with those of 62 pairs, mostly from liquid drops on ceramics or glass and then raised by 28% (the median by which the solid metals' calculated surface energies exceed their liquids' measured surface tensions), and were 0.76 J/m² too high on average, most of all on nitrides, SiC and diamond, and their differences were worse than predicting none (1.04 against 0.54 J/m²). The dipole is unchecked. Where two metals' barriers were calculated to differ by 0.65 eV or more, the measured difference was typically a third of that, so a ranking of metals is the calculation's, and may not hold in real contacts. The 25 electron barriers that were calculated at 0.6 eV or less, with 1.5 eV or more for holes, were 0.5 eV too low on average. About a fifth of the library was added after this comparison: most of its magnets, ordered alloys and semimetals, every crystal of over 24 atoms, and those with Pr, Nd or a noble gas. Eleven electron barriers with those metals, seven of them Cr's, were then 0.77 eV off, or 0.43 without Cr on BN, which was 2.2 eV too low. Three more were stopped unfinished.", "properties": {"electron barrier": {"bar": "missed, with an error in a change of substrate of 0.63 eV, against a bar of 0.40 and 1.31 for predicting no change", "least_change_taken_as_resolved": "0.65 eV"}, "hole barrier": {"bar": "missed, with an error in a change of substrate of 0.80 eV, against a bar of 0.40 and 1.71 for predicting no change", "least_change_taken_as_resolved": "0.8 eV"}}, "failed": {"a barrier's change between two metals on one substrate": "an error of 0.44 eV, against a bar of 0.40 and 0.38 for predicting no change", "work of separation": "an error in a change of 1.04 J/m², against a bar of 0.45 and 0.54 for predicting no change"}}, "known_limit": "Against measurements of liquid metals on crystals with a gap, this method's works of separation did worse than predicting no change. They are those of ideal, clean faces, and can be many times the measured ones, above all on diamond, SiC and nitrides.", "warnings": ["Only those faces of La₂SiO₅ that have small cells were tried, so it may have one of lower energy.", "Nothing tests how far the two crystals would react in time, or whether this interface could be grown. Other faces, endings or oxygen contents can give very different values."], "substrate": {"formula": "La2SiO5", "space_group": "P2_1/c", "lattice_lengths_A": [9.279, 7.502, 7.012], "face": "(010)", "cells_in_the_ending": 1, "outer_planes_before_relaxing": "O, La₂O₂ at 0.8 Å, SiO at 1.3 Å, O at 1.6 Å", "on_the_relaxed_bare_face": "each element's outermost atom lies at a depth of 0.0 Å for O, 0.9 Å for La and 1.2 Å for Si", "hse06_gap_eV": 6.24, "r2scan_rvv10_gap_without_spin_orbit_coupling_eV": 5.07, "spin_orbit_coupling_included": true, "bare_ionisation_energy_eV": 6.88, "bare_electron_affinity_eV": 0.64}, "film": {"formula": "Ti3InN", "space_group": "Pm-3m", "lattice_lengths_A": [4.179, 4.179, 4.179], "face": "(110)", "cells_in_the_ending": 1, "outer_planes_before_relaxing": "Ti₂, TiInN at 1.5 Å, Ti₂ at 3.0 Å", "on_the_relaxed_bare_face": "each element's outermost atom lies at a depth of 0.0 Å for Ti, 1.3 Å for In and 1.5 Å for N", "note": "The lattice lengths are the unstrained crystal's, and the bare levels the strained film's.", "bare_work_function_eV": 3.47}, "fit": "5 cells of Ti₃InN(110) on 2 of La₂SiO₅(010), with [1-1-1] along [001], in 123.3 Å² and 260 atoms; the film is strained by +4.9% and −4.8% in the plane and +0.1% along its normal", "values": {"electron_barrier_eV": 1.12, "hole_barrier_eV": 5.12, "work_of_separation_J_per_m2": 2.01, "shortest_distance_across_A": 1.92, "interface_dipole_eV": 1.72}, "standard_errors": {}, "definitions": {"electron_barrier_eV": "The substrate's conduction edge less the Fermi level.", "hole_barrier_eV": "The Fermi level less the substrate's valence edge.", "work_of_separation_J_per_m2": "The energy to part the interface into two relaxed slabs, with the film still strained.", "shortest_distance_across_A": "The shortest distance between an atom of the substrate and one of the film.", "interface_dipole_eV": "How far joining raises the film's levels against the substrate's, from where a common vacuum level puts them."}, "search": ["the learned potential PET-MAD, with D3's dispersion, relaxed 32 placings of 3 pairs of endings, and has a work of separation of 2.04 J/m² for this one", "La₂SiO₅ ends, before relaxing and in one cell of its face, in O, La₂O₂ at 0.8 Å, SiO at 1.3 Å, O at 1.6 Å", "Ti₃InN ends, before relaxing and in one cell of its face, in Ti₂, TiInN at 1.5 Å, Ti₂ at 3.0 Å"], "other_endings": ["in the same DFT with Ti₃InN ending in Ti, TiInN at 1.5 Å, Ti₂ at 3.0 Å (the cut goes through a plane of Ti₂, and leaves it partly filled, with Ti), which ranks 0.41 J/m² behind: electron barrier 1.59 eV, hole barrier 4.65 eV, dipole +0.74 eV and work of separation 1.51 J/m², with a bare work function of 2.97 eV for Ti₃InN and Ti–O nearest across (its joined cell's furthest atom, of O, moved 1.89 Å; less sure, for a rearranged joined cell)", "in the same DFT with Ti₃InN ending in TiInN, Ti₂ at 1.5 Å, TiInN at 3.0 Å, which ranks 0.51 J/m² behind: electron barrier 2.05 eV, hole barrier 4.19 eV, dipole +1.10 eV and work of separation 1.49 J/m², with a bare work function of 3.78 eV for Ti₃InN and Ti–O nearest across (its joined cell's furthest atom, of Ti, moved 1.35 Å; less sure, for a rearranged joined cell)"], "bonding": "shortest distance across 1.92 Å (Ti–O, the film's atom first); contacts within 1.17 times their covalent radii and 0.7 Å of both atoms' shortest: Ti–O 8.1 per nm² at 1.92–2.29 Å, In–La 1.6 per nm² at 3.32–3.61 Å, Ti–La 1.6 per nm² at 3.48–3.82 Å", "structure": {"cell_A": [[7.012, 0.0, 0.0], [1.088, 17.588, 0.0], [0.0, 0.0, 43.2]], "symbols": "O La O O La Si O O O O Si La O O La O O La O O La Si O O O O Si La O O La O O La O O La Si O O O O Si La O O La O O La O O La Si O O O O Si La O O La O O La O O La Si O O O O Si La O O La O O La O O La Si O O O O Si La O O La O O La O O La Si O O O O Si La O O La O O La O O La Si O O O O Si La O O La O O La O O La Si O O O O Si La O O La O O La O O La Si O O O O Si La O O La O Ti In N Ti Ti Ti In N Ti Ti Ti In N Ti Ti Ti In N Ti Ti Ti In N Ti Ti Ti In N Ti Ti Ti In N Ti Ti Ti In N Ti Ti Ti In N Ti Ti Ti In N Ti Ti Ti In N Ti Ti Ti In N Ti Ti Ti In N Ti Ti Ti In N Ti Ti Ti In N Ti Ti Ti In N Ti Ti Ti In N Ti Ti Ti In N Ti Ti Ti In N Ti Ti Ti In N Ti Ti", "substrate_atoms": 160, "positions_from_the_learned_potential_A": [[6.73, 3.74, 6.63], [0.92, 5.48, 7.67], [6.83, 1.08, 7.41], [1.03, 7.81, 7.42], [5.91, 8.63, 7.47], [6.63, 2.65, 7.78], [5.76, 6.3, 7.86], [3.27, 5.42, 8.21], [0.81, 3.13, 8.84], [5.29, 2.62, 8.78], [4.55, 6.11, 8.93], [5.16, 0.14, 9.1], [2.8, 0.94, 9.23], [4.35, 7.7, 9.34], [3.1, 3.39, 9.62], [4.91, 5.21, 10.23], [1.33, 5.25, 10.26], [6.54, 3.4, 10.98], [0.95, 7.77, 11.12], [6.35, 1.0, 11.15], [1.57, 0.08, 11.17], [1.12, 6.2, 11.54], [1.72, 2.57, 11.6], [4.19, 3.19, 11.86], [6.88, 5.59, 12.4], [2.35, 6.22, 12.65], [2.91, 2.63, 12.71], [2.44, 8.69, 13.06], [4.71, 7.8, 13.07], [3.11, 1.05, 13.11], [4.55, 5.37, 13.28], [2.68, 3.58, 13.98], [6.18, 3.58, 14.02], [1.04, 5.37, 14.72], [6.62, 1.05, 14.88], [1.2, 7.8, 14.92], [5.95, 8.69, 14.94], [6.42, 2.63, 15.29], [5.85, 6.22, 15.34], [3.38, 5.59, 15.59], [0.67, 3.2, 16.15], [5.21, 2.58, 16.4], [4.64, 6.17, 16.46], [5.11, 0.1, 16.81], [2.85, 0.99, 16.82], [4.44, 7.74, 16.86], [3.01, 3.42, 17.03], [4.88, 5.21, 17.73], [1.37, 5.21, 17.77], [6.52, 3.42, 18.47], [0.94, 7.74, 18.63], [6.35, 0.99, 18.67], [1.61, 0.1, 18.69], [1.13, 6.17, 19.04], [1.7, 2.58, 19.09], [4.18, 3.2, 19.34], [6.91, 5.53, 19.95], [2.36, 6.23, 20.14], [2.91, 2.62, 20.19], [2.47, 8.74, 20.56], [4.7, 7.8, 20.62], [3.12, 1.07, 20.62], [4.54, 5.42, 20.71], [2.65, 3.56, 21.49], [5.84, 3.58, 22.17], [1.03, 5.37, 22.28], [6.7, 1.08, 22.52], [1.17, 7.73, 22.34], [6.0, 8.67, 22.48], [6.53, 2.55, 23.21], [5.87, 6.21, 22.84], [3.37, 5.75, 23.0], [0.86, 3.23, 23.87], [5.57, 2.27, 24.52], [4.64, 6.2, 23.9], [6.3, 17.23, 24.24], [3.08, 0.92, 24.31], [4.6, 7.79, 24.33], [3.38, 3.28, 24.03], [4.59, 5.33, 25.27], [3.77, 12.53, 6.63], [4.97, 14.27, 7.67], [3.87, 9.87, 7.41], [5.08, 16.6, 7.42], [2.95, 17.43, 7.47], [3.67, 11.44, 7.78], [2.8, 15.09, 7.86], [7.32, 14.22, 8.21], [4.86, 11.93, 8.84], [2.33, 11.42, 8.78], [1.59, 14.9, 8.93], [2.2, 8.94, 9.1], [6.85, 9.73, 9.23], [1.39, 16.5, 9.34], [7.15, 12.19, 9.62], [1.95, 14.01, 10.23], [5.38, 14.05, 10.26], [3.57, 12.19, 10.98], [5.0, 16.56, 11.12], [3.38, 9.79, 11.15], [5.62, 8.87, 11.17], [5.17, 15.0, 11.54], [5.77, 11.36, 11.6], [1.23, 11.99, 11.86], [3.92, 14.38, 12.4], [6.4, 15.01, 12.65], [6.96, 11.42, 12.71], [6.49, 17.49, 13.06], [1.75, 16.59, 13.07], [7.16, 9.84, 13.11], [1.58, 14.17, 13.28], [6.73, 12.38, 13.98], [3.22, 12.38, 14.02], [5.09, 14.17, 14.72], [3.66, 9.84, 14.88], [5.25, 16.59, 14.92], [2.99, 17.49, 14.94], [3.46, 11.42, 15.29], [2.89, 15.01, 15.34], [7.42, 14.38, 15.59], [4.72, 12.0, 16.15], [2.25, 11.37, 16.4], [1.68, 14.96, 16.46], [2.15, 8.9, 16.81], [6.9, 9.79, 16.82], [1.48, 16.54, 16.86], [7.06, 12.22, 17.03], [1.92, 14.01, 17.73], [5.42, 14.01, 17.77], [3.55, 12.22, 18.47], [4.99, 16.54, 18.63], [3.39, 9.79, 18.67], [5.66, 8.9, 18.69], [5.18, 14.96, 19.04], [5.75, 11.37, 19.09], [1.22, 12.0, 19.34], [3.94, 14.33, 19.92], [6.39, 15.04, 20.13], [6.96, 11.43, 20.19], [6.51, 17.53, 20.56], [1.74, 16.64, 20.57], [7.18, 9.87, 20.64], [1.57, 14.26, 20.62], [6.67, 12.38, 21.46], [2.89, 12.41, 22.1], [5.04, 14.2, 22.24], [3.84, 9.96, 22.51], [5.16, 16.59, 22.34], [3.01, 17.53, 22.48], [3.56, 11.42, 23.19], [2.85, 15.06, 22.68], [7.32, 14.84, 22.79], [4.84, 12.18, 23.91], [2.54, 11.07, 24.43], [1.62, 15.01, 23.72], [2.29, 8.57, 24.26], [7.07, 9.65, 24.39], [1.66, 16.5, 24.4], [7.33, 11.98, 23.92], [1.5, 13.9, 24.86], [7.4, 6.76, 36.57], [5.26, 4.92, 36.44], [6.27, 8.32, 36.41], [5.02, 7.55, 35.1], [7.29, 9.37, 35.12], [5.24, 4.94, 33.58], [0.45, 6.68, 33.58], [3.95, 6.69, 33.59], [7.28, 9.33, 32.11], [5.05, 7.56, 32.1], [0.46, 6.7, 30.6], [5.27, 4.93, 30.61], [6.14, 8.43, 30.67], [5.06, 7.56, 29.17], [7.19, 9.32, 29.21], [5.23, 4.91, 27.58], [7.36, 6.73, 27.4], [3.88, 6.65, 27.77], [7.13, 9.54, 26.31], [4.78, 7.63, 26.33], [4.82, 10.28, 36.57], [2.67, 8.44, 36.44], [3.68, 11.84, 36.41], [2.43, 11.07, 35.1], [4.7, 12.89, 35.12], [2.65, 8.45, 33.58], [4.88, 10.2, 33.58], [1.36, 10.21, 33.59], [4.69, 12.85, 32.11], [2.46, 11.08, 32.1], [4.85, 10.2, 30.69], [2.65, 8.44, 30.65], [3.61, 11.98, 30.66], [2.43, 11.08, 29.29], [4.67, 12.83, 29.12], [2.57, 8.42, 27.68], [4.78, 10.23, 27.71], [1.31, 10.2, 27.85], [4.88, 12.91, 25.97], [2.39, 11.05, 26.45], [2.23, 13.8, 36.57], [7.1, 11.96, 36.44], [1.09, 15.36, 36.41], [6.86, 14.58, 35.1], [2.12, 16.41, 35.12], [7.08, 11.97, 33.58], [2.29, 13.72, 33.58], [5.78, 13.73, 33.59], [2.1, 16.36, 32.11], [6.89, 14.6, 32.1], [2.29, 13.71, 30.72], [7.06, 11.98, 30.65], [0.98, 15.44, 30.65], [6.9, 14.57, 29.12], [2.13, 16.32, 29.24], [7.05, 11.97, 27.67], [2.36, 13.7, 27.77], [5.74, 13.7, 27.64], [2.15, 16.38, 26.34], [7.02, 14.26, 26.22], [6.65, 17.32, 36.57], [4.51, 15.47, 36.44], [4.43, 1.29, 36.41], [3.18, 0.51, 35.1], [5.45, 2.34, 35.12], [4.49, 15.49, 33.58], [6.71, 17.24, 33.58], [3.2, 17.25, 33.59], [5.44, 2.29, 32.11], [3.21, 0.53, 32.1], [6.76, 17.25, 30.64], [4.53, 15.48, 30.61], [4.37, 1.42, 30.64], [3.32, 0.56, 29.14], [5.53, 2.38, 29.22], [4.53, 15.49, 27.48], [6.75, 17.13, 27.65], [3.23, 17.22, 27.79], [5.45, 2.07, 26.51], [2.92, 0.62, 26.2], [2.98, 3.25, 36.57], [0.84, 1.4, 36.44], [1.84, 4.81, 36.41], [0.6, 4.03, 35.1], [2.87, 5.86, 35.12], [0.81, 1.42, 33.58], [3.04, 3.17, 33.58], [6.53, 3.18, 33.59], [2.85, 5.81, 32.11], [0.63, 4.04, 32.1], [3.06, 3.18, 30.65], [0.86, 1.42, 30.65], [1.72, 4.9, 30.65], [0.7, 4.16, 29.02], [2.85, 5.81, 29.23], [0.8, 1.38, 27.77], [3.06, 3.12, 27.66], [6.61, 3.21, 27.61], [2.75, 5.65, 26.42], [0.72, 3.68, 25.95]], "relaxed_positions_A": [[6.73, 3.74, 6.63], [0.92, 5.48, 7.67], [6.83, 1.08, 7.41], [1.03, 7.81, 7.42], [5.91, 8.63, 7.47], [6.63, 2.65, 7.78], [5.76, 6.3, 7.86], [3.27, 5.42, 8.21], [0.81, 3.13, 8.84], [5.29, 2.62, 8.78], [4.55, 6.11, 8.93], [5.16, 0.14, 9.1], [2.8, 0.94, 9.23], [4.35, 7.7, 9.34], [3.1, 3.39, 9.62], [4.91, 5.21, 10.23], [1.33, 5.25, 10.26], [6.54, 3.4, 10.98], [0.95, 7.77, 11.12], [6.35, 1.0, 11.15], [1.57, 0.08, 11.17], [1.12, 6.2, 11.54], [1.72, 2.57, 11.6], [4.19, 3.19, 11.86], [6.88, 5.59, 12.4], [2.35, 6.22, 12.65], [2.91, 2.63, 12.71], [2.44, 8.69, 13.06], [4.71, 7.8, 13.07], [3.11, 1.05, 13.11], [4.55, 5.37, 13.28], [2.68, 3.58, 13.98], [6.18, 3.58, 14.02], [1.04, 5.37, 14.72], [6.62, 1.05, 14.88], [1.2, 7.8, 14.92], [5.95, 8.69, 14.94], [6.42, 2.63, 15.29], [5.85, 6.22, 15.34], [3.38, 5.59, 15.59], [0.67, 3.2, 16.15], [5.21, 2.58, 16.4], [4.64, 6.17, 16.46], [5.11, 0.1, 16.81], [2.85, 0.99, 16.82], [4.44, 7.74, 16.86], [3.01, 3.42, 17.03], [4.88, 5.21, 17.73], [1.37, 5.21, 17.77], [6.52, 3.42, 18.47], [0.94, 7.74, 18.63], [6.35, 0.99, 18.67], [1.61, 0.1, 18.69], [1.13, 6.17, 19.04], [1.7, 2.58, 19.09], [4.18, 3.2, 19.34], [6.9, 5.51, 19.92], [2.36, 6.23, 20.13], [2.92, 2.62, 20.2], [2.48, 8.73, 20.63], [4.72, 7.82, 20.59], [3.13, 1.06, 20.61], [4.54, 5.41, 20.76], [2.64, 3.55, 21.49], [5.79, 3.6, 22.14], [1.01, 5.37, 22.27], [6.7, 1.13, 22.53], [1.17, 7.75, 22.35], [6.0, 8.71, 22.52], [6.46, 2.59, 23.22], [5.87, 6.24, 22.85], [3.37, 5.8, 22.93], [0.76, 3.34, 23.87], [5.5, 2.3, 24.53], [4.63, 6.22, 23.89], [6.3, 17.23, 24.36], [3.03, 0.97, 24.3], [4.59, 7.78, 24.38], [3.28, 3.31, 24.07], [4.55, 5.29, 25.21], [3.77, 12.53, 6.63], [4.97, 14.27, 7.67], [3.87, 9.87, 7.41], [5.08, 16.6, 7.42], [2.95, 17.43, 7.47], [3.67, 11.44, 7.78], [2.8, 15.09, 7.86], [7.32, 14.22, 8.21], [4.86, 11.93, 8.84], [2.33, 11.42, 8.78], [1.59, 14.9, 8.93], [2.2, 8.94, 9.1], [6.85, 9.73, 9.23], [1.39, 16.5, 9.34], [7.15, 12.19, 9.62], [1.95, 14.01, 10.23], [5.38, 14.05, 10.26], [3.57, 12.19, 10.98], [5.0, 16.56, 11.12], [3.38, 9.79, 11.15], [5.62, 8.87, 11.17], [5.17, 15.0, 11.54], [5.77, 11.36, 11.6], [1.23, 11.99, 11.86], [3.92, 14.38, 12.4], [6.4, 15.01, 12.65], [6.96, 11.42, 12.71], [6.49, 17.49, 13.06], [1.75, 16.59, 13.07], [7.16, 9.84, 13.11], [1.58, 14.17, 13.28], [6.73, 12.38, 13.98], [3.22, 12.38, 14.02], [5.09, 14.17, 14.72], [3.66, 9.84, 14.88], [5.25, 16.59, 14.92], [2.99, 17.49, 14.94], [3.46, 11.42, 15.29], [2.89, 15.01, 15.34], [7.42, 14.38, 15.59], [4.72, 12.0, 16.15], [2.25, 11.37, 16.4], [1.68, 14.96, 16.46], [2.15, 8.9, 16.81], [6.9, 9.79, 16.82], [1.48, 16.54, 16.86], [7.06, 12.22, 17.03], [1.92, 14.01, 17.73], [5.42, 14.01, 17.77], [3.55, 12.22, 18.47], [4.99, 16.54, 18.63], [3.39, 9.79, 18.67], [5.66, 8.9, 18.69], [5.18, 14.96, 19.04], [5.75, 11.37, 19.09], [1.22, 12.0, 19.34], [3.94, 14.3, 19.9], [6.39, 15.03, 20.13], [6.96, 11.41, 20.2], [6.52, 17.52, 20.63], [1.75, 16.65, 20.55], [7.18, 9.85, 20.62], [1.56, 14.23, 20.67], [6.67, 12.36, 21.47], [2.89, 12.42, 22.05], [5.03, 14.19, 22.22], [3.82, 9.96, 22.5], [5.21, 16.59, 22.36], [3.03, 17.54, 22.5], [3.53, 11.44, 23.17], [2.87, 15.08, 22.66], [7.36, 14.73, 22.78], [4.8, 12.23, 23.88], [2.52, 11.09, 24.42], [1.64, 15.03, 23.71], [2.26, 8.55, 24.33], [7.03, 9.72, 24.38], [1.66, 16.55, 24.33], [7.3, 12.09, 24.0], [1.58, 14.01, 24.93], [7.39, 6.77, 36.62], [5.25, 4.93, 36.48], [6.25, 8.34, 36.45], [5.01, 7.56, 35.15], [7.28, 9.38, 35.16], [5.23, 4.95, 33.62], [0.44, 6.69, 33.62], [3.94, 6.7, 33.63], [7.27, 9.34, 32.15], [5.04, 7.57, 32.15], [0.46, 6.71, 30.63], [5.27, 4.95, 30.68], [6.15, 8.44, 30.7], [5.06, 7.57, 29.22], [7.21, 9.34, 29.24], [5.24, 4.93, 27.76], [7.4, 6.75, 27.35], [3.93, 6.71, 27.75], [7.1, 9.64, 26.3], [4.86, 7.77, 26.38], [4.8, 10.29, 36.62], [2.66, 8.45, 36.48], [3.67, 11.85, 36.45], [2.42, 11.08, 35.15], [4.69, 12.9, 35.16], [2.64, 8.46, 33.62], [4.87, 10.21, 33.62], [1.35, 10.22, 33.63], [4.68, 12.86, 32.15], [2.45, 11.09, 32.15], [4.86, 10.2, 30.71], [2.65, 8.46, 30.69], [3.59, 11.97, 30.7], [2.44, 11.08, 29.31], [4.67, 12.85, 29.2], [2.59, 8.48, 27.79], [4.78, 10.29, 27.72], [1.29, 10.24, 27.84], [4.87, 12.96, 26.05], [2.4, 11.07, 26.43], [2.22, 13.81, 36.62], [7.09, 11.97, 36.48], [1.08, 15.37, 36.45], [6.85, 14.59, 35.15], [2.11, 16.42, 35.16], [7.07, 11.98, 33.62], [2.28, 13.73, 33.62], [5.77, 13.74, 33.63], [2.09, 16.37, 32.15], [6.88, 14.61, 32.15], [2.28, 13.72, 30.73], [7.06, 11.99, 30.7], [0.98, 15.47, 30.68], [6.9, 14.59, 29.18], [2.13, 16.34, 29.26], [7.05, 12.01, 27.81], [2.37, 13.67, 27.78], [5.74, 13.73, 27.7], [2.12, 16.32, 26.33], [7.06, 14.34, 26.34], [6.64, 17.33, 36.62], [4.5, 15.48, 36.48], [4.42, 1.3, 36.45], [3.17, 0.52, 35.15], [5.44, 2.35, 35.16], [4.48, 15.5, 33.62], [6.7, 17.25, 33.62], [3.19, 17.26, 33.63], [5.43, 2.3, 32.15], [3.2, 0.54, 32.15], [6.75, 17.27, 30.65], [4.51, 15.5, 30.66], [4.34, 1.43, 30.66], [3.28, 0.59, 29.15], [5.52, 2.4, 29.27], [4.5, 15.48, 27.66], [6.72, 17.14, 27.66], [3.19, 17.22, 27.78], [5.34, 2.09, 26.53], [2.83, 0.66, 26.19], [2.97, 3.26, 36.62], [0.83, 1.41, 36.48], [1.83, 4.82, 36.45], [0.59, 4.04, 35.15], [2.86, 5.87, 35.16], [0.8, 1.43, 33.62], [3.03, 3.18, 33.62], [6.52, 3.19, 33.63], [2.84, 5.82, 32.15], [0.62, 4.05, 32.15], [3.05, 3.2, 30.66], [0.85, 1.43, 30.7], [1.72, 4.92, 30.65], [0.69, 4.19, 29.03], [2.87, 5.87, 29.26], [0.76, 1.37, 27.86], [3.02, 3.14, 27.66], [6.59, 3.18, 27.61], [2.84, 5.64, 26.46], [0.67, 3.77, 26.02]], "largest_force_eV_per_A": 0.048}, "run_times": ["structure search with the learned potential PET-MAD and D3 (260 atoms): 807 s on 16 vCPUs (AMD EPYC).", "r²SCAN+rVV10 potentials and edges of a bulk crystal in our DFT code (32 atoms): 19 s on 16 vCPUs (Intel Xeon).", "HSE06 band edges of a bulk crystal in our DFT code (32 atoms): 12 s on 60 vCPUs (AMD EPYC).", "r²SCAN+rVV10 relaxation of a slab in our DFT code, 7 runs (100 to 260 atoms): 103 to 3,342 s each on 16 vCPUs (AMD EPYC, Intel Xeon).", "r²SCAN+rVV10 single point of a slab in our DFT code, 3 runs (260 atoms): 358 to 496 s each on 60 vCPUs (AMD EPYC, Intel Xeon).", "r²SCAN+rVV10 single point of a slab in our DFT code, 4 runs (100 to 160 atoms): 172 to 348 s each on 16 vCPUs (Intel Xeon)."]}